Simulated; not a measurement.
{"material": "amorphous Mg₅₅Si₃₆Ti₉ oxide", "family": "silicate, aluminate and oxynitride glasses", "design": {"Al": 0, "Mg": 55, "Sr": 0, "La": 0, "Y": 0, "Sc": 0, "Ta": 0, "Ti": 9, "nitrogen": 0}, "nominal_atomic_percent": {"Mg": 22.45, "Si": 14.69, "Ti": 3.67, "O": 59.18}, "method": "One small cell of this glass, which a learned potential quenched from the melt. r²SCAN in the DFT code relaxed the atoms without spin, in a cell whose volume the potential had set, and HSE06 was run on the result. A gap lies between a cell's highest filled and lowest empty levels at Γ, so tail and defect states count. The formation energy is from the elements' crystals and O₂ and N₂ molecules, with no correction. The quench is many orders of magnitude faster than any real melt's, and the glass has no hydrogen or pores, so a deposited film may be denser or lighter. This composition may crystallise or unmix when it is really melted.", "check_against_measurements": "None of these values has been checked against measurements.", "atoms_in_the_cell": {"Mg": 18, "O": 48, "Si": 12, "Ti": 3}, "shows_crystalline_order": false, "formation_energy_ev_per_atom": -2.949, "r2scan_gap_ev": 2.963, "hse06_gap_ev": 4.296, "relaxation": {"converged": true, "steps": 6, "energy_change_ev": -0.108, "largest_force_left_ev_per_angstrom": 0.05}, "structure_from_the_learned_potential": {"cubic_cell_side_angstrom": 9.987, "positions_angstrom": {"Mg": [[3.867, 3.41, 5.339], [9.32, 3.844, 5.074], [2.649, 0.433, 3.225], [7.059, 6.891, 7.976], [6.959, 9.264, 0.292], [3.652, 3.772, 9.196], [9.476, 8.144, 2.979], [3.935, 9.334, 5.993], [1.713, 1.112, 8.853], [0.304, 7.972, 6.411], [3.714, 6.061, 6.509], [5.698, 3.875, 7.161], [4.909, 7.727, 2.48], [3.317, 2.575, 1.777], [7.378, 2.744, 0.228], [1.639, 4.294, 7.258], [8.885, 0.944, 8.059], [8.734, 4.517, 2.301]], "O": [[7.987, 1.111, 6.038], [5.26, 4.946, 5.393], [7.828, 7.635, 9.65], [0.516, 9.954, 6.978], [1.606, 1.482, 1.91], [4.307, 4.123, 1.011], [0.499, 7.294, 9.746], [1.942, 4.962, 9.196], [9.051, 2.624, 1.536], [8.342, 8.971, 4.401], [9.01, 6.576, 1.828], [3.77, 4.248, 7.354], [3.137, 8.535, 2.969], [6.987, 0.345, 8.445], [3.4, 7.59, 5.328], [8.48, 2.832, 8.552], [4.422, 0.376, 7.594], [2.216, 4.776, 5.452], [5.194, 6.599, 0.649], [6.664, 7.012, 4.623], [0.876, 7.902, 4.411], [9.001, 5.26, 9.419], [5.516, 5.72, 2.898], [1.587, 2.238, 7.187], [7.02, 1.411, 3.458], [0.049, 0.802, 9.833], [1.636, 6.819, 7.372], [8.201, 7.799, 6.66], [3.311, 1.801, 9.768], [9.428, 0.174, 2.495], [6.301, 1.184, 0.882], [7.204, 4.992, 7.599], [7.681, 4.567, 4.129], [4.418, 1.156, 2.714], [2.501, 0.572, 5.218], [2.973, 3.436, 3.508], [6.005, 9.249, 5.734], [5.015, 9.026, 9.85], [5.426, 2.281, 5.964], [0.372, 4.429, 3.539], [6.955, 4.459, 1.132], [2.451, 6.084, 3.233], [5.633, 2.674, 8.777], [5.06, 7.053, 7.949], [6.256, 9.102, 2.327], [9.677, 4.476, 6.874], [0.138, 1.798, 4.917], [2.969, 7.46, 9.564]], "Si": [[2.416, 7.515, 4.027], [0.05, 1.327, 1.424], [1.741, 6.56, 8.974], [9.043, 6.704, 0.21], [7.281, 8.26, 5.409], [4.554, 7.544, 9.405], [8.617, 4.359, 8.091], [1.938, 4.642, 3.849], [6.341, 5.44, 4.322], [5.515, 5.101, 1.359], [5.939, 0.713, 2.435], [1.204, 1.146, 6.033]], "Ti": [[8.551, 0.845, 4.232], [4.936, 1.029, 9.233], [6.256, 0.898, 6.749]]}}, "structure_relaxed_by_dft": {"cubic_cell_side_angstrom": 9.987, "positions_angstrom": {"Mg": [[3.865, 3.391, 5.369], [9.337, 3.904, 5.069], [2.639, 0.433, 3.222], [7.061, 6.913, 7.96], [6.929, 9.258, 0.269], [3.63, 3.79, 9.218], [9.502, 8.128, 2.965], [3.923, 9.323, 6.008], [1.725, 1.101, 8.808], [0.32, 8.01, 6.412], [3.75, 6.049, 6.48], [5.713, 3.876, 7.183], [4.855, 7.729, 2.386], [3.31, 2.598, 1.806], [7.373, 2.74, 0.253], [1.647, 4.322, 7.26], [8.884, 0.934, 8.073], [8.753, 4.513, 2.286]], "O": [[8.0, 1.011, 6.019], [5.256, 4.922, 5.38], [7.826, 7.622, 9.648], [0.535, 0.006, 6.995], [1.602, 1.512, 1.938], [4.304, 4.133, 1.028], [0.484, 7.307, 9.767], [1.93, 4.968, 9.194], [9.044, 2.604, 1.552], [8.314, 8.963, 4.349], [9.002, 6.564, 1.831], [3.791, 4.262, 7.374], [3.112, 8.536, 2.952], [6.983, 0.35, 8.433], [3.396, 7.587, 5.324], [8.437, 2.82, 8.555], [4.412, 0.398, 7.596], [2.223, 4.804, 5.461], [5.191, 6.587, 0.625], [6.706, 6.964, 4.698], [0.884, 7.899, 4.413], [9.017, 5.238, 9.443], [5.512, 5.75, 2.899], [1.642, 2.264, 7.152], [7.022, 1.392, 3.448], [0.075, 0.821, 9.83], [1.581, 6.816, 7.389], [8.218, 7.859, 6.665], [3.288, 1.812, 9.77], [9.459, 0.14, 2.468], [6.319, 1.174, 0.891], [7.212, 5.01, 7.621], [7.679, 4.544, 4.103], [4.415, 1.152, 2.714], [2.485, 0.557, 5.209], [2.977, 3.438, 3.535], [5.984, 9.224, 5.723], [4.996, 9.022, 9.86], [5.472, 2.273, 5.998], [0.396, 4.446, 3.526], [6.954, 4.455, 1.142], [2.477, 6.084, 3.226], [5.612, 2.673, 8.818], [5.067, 7.072, 7.934], [6.222, 9.084, 2.328], [9.676, 4.453, 6.895], [0.125, 1.821, 4.917], [2.963, 7.444, 9.548]], "Si": [[2.422, 7.511, 4.018], [0.068, 1.33, 1.424], [1.711, 6.56, 8.985], [9.033, 6.689, 0.216], [7.287, 8.268, 5.409], [4.548, 7.547, 9.387], [8.616, 4.353, 8.109], [1.958, 4.656, 3.866], [6.345, 5.426, 4.315], [5.519, 5.11, 1.369], [5.927, 0.693, 2.422], [1.206, 1.175, 6.021]], "Ti": [[8.549, 0.828, 4.204], [4.912, 1.062, 9.233], [6.275, 0.864, 6.737]]}}, "run_times": ["a learned potential's quench at 7 K/ps in LAMMPS, 4 melts to a run, 4 runs (399 to 402 atoms): 4,140 to 4,355 s each on 4 vCPUs (AMD EPYC).", "a learned potential's quench of 6 small cells in LAMMPS (81 atoms): 371 s on 4 vCPUs (AMD EPYC).", "r²SCAN relaxation, 6 runs (78 to 81 atoms): 35 to 51 s each on 16 vCPUs (Intel Xeon).", "r²SCAN single point, 6 runs (78 to 81 atoms): 6 to 14 s each on 16 vCPUs (Intel Xeon).", "HSE06 single point, 6 runs (78 to 81 atoms): 21 to 29 s each on 16 vCPUs (Intel Xeon)."]}